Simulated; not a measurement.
{"formula": "Ni5Ag3", "space_group": "Cmmm", "property": "Bader charges", "method": {"name": "r²SCAN, with Bader's analysis of the density", "program": "our DFT code", "known_error": "In our tests on over 100 crystals, our DFT code's and VASP's mean charges of an element differed by 0.01 e in the median, and by about 0.3 e at most, in perchlorates, where our DFT code's match a calculation with all the electrons."}, "notes": ["A Bader charge is not an oxidation state: in a salt it's usually smaller, and in an alloy it also counts how the atoms share the space.", "Our own script averages the atoms' charges, and gives any maximum of the density on a bond between two like atoms of a non-metal or metalloid to those atoms.", "Electrons between the atoms, as in an electride, count as an atom's unless the density has a maximum there.", "The remaining notes are on the crystal's structure and ground state.", "r²SCAN can give a metal moments that are too large, or that the real one lacks, and can choose the wrong order."], "structure": {"cell": {"a": 7.454, "b": 7.579, "c": 3.68}, "sites": [["Ni", "2a", 0, 0, 0], ["Ni", "4e", 0.25, 0.25, 0], ["Ni", "4h", 0.2392, 0, 0.5], ["Ag", "2b", 0.5, 0, 0], ["Ag", "4j", 0, 0.2435, 0.5]], "relaxed_in": "r²SCAN", "starting_structure": "a guess, made by putting other elements into a known structure and scaling its cell"}, "values": {"mean_charges_e": {"Ni": 0.07, "Ag": -0.11}, "mean_basin_volumes_Å3": {"Ni": 11.8, "Ag": 15.0}}, "ground_state": {"method": "r²SCAN", "program": "our DFT code", "energy_above_hull_meV_per_atom": 317, "magnetic_order": "ferromagnetic"}, "run_times": {"this_property": ["Our DFT code, r²SCAN single point with Bader charges (8 atoms, 900 k-points, spin-polarised): 88 s on 16 vCPUs (Intel Xeon)."]}}